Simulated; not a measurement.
{"property": "nucleation of a metal on a surface: a small cluster, flat against heaped", "metal": "Au", "atoms": 2, "substrate": "monolayer 1T-HfS₂", "series": ["Au clusters on monolayer 1T-HfS₂, by the number of atoms", "Clusters of 2 atoms on monolayer 1T-HfS₂, by the metal", "Clusters of 2 Au atoms, by the substrate"], "slab": "It's one free-standing layer. Its cell has 48 atoms.", "method": "Plane-wave PAW DFT, with a dipole correction, a 2×2 k-mesh and 0.03 eV of Gaussian smearing, from which the energies are extrapolated to none. r²SCAN+rVV10 (cutoff 450 eV) chose the structures. PBEsol (420 eV) and rev-vdW-DF2 (420 eV) relaxed those again wherever they give a value, with no wider search. Each of these has its own lattice constant. HSE06+D3(BJ) (420 eV) gives single points on r²SCAN+rVV10's structures. In the DFT code each final energy had a search for lower electronic states with collinear spins, which doesn't try every magnetic order. There is no spin–orbit, zero-point or thermal term, and no vibrations were calculated. The free atom is in each method's lowest state, which needn't be the real atom's.", "search": "The learned potentials PET-MAD-S v1.6.0 and PET-OMat-S v1.0.0 (with D3) and a third one relaxed 350 random, grown and altered starts, and any that split or came within 4.3 Å of its periodic image was dropped. r²SCAN+rVV10 at 450 eV on a 1×1 k-mesh shifted off Γ began to relax 14 of their low structures, and went on with 6, of which 4 had the full settings. A potential also chose some of the relaxations' steps, but every structure here ends on DFT's own forces (at most 0.06 eV/Å, or 0.08 in the other relaxed methods).", "definitions": "A cluster is heaped if an atom sits on top of others, or stands over 1.2 Å above one and clearly further from the slab, so an upright one counts. Any other is called flat, and can be tilted, puckered or even three-dimensional. Either may be a saddle. One under which a bond of the slab has parted counts apart, as reacted. Reactions, alloying and defects weren't searched for. But for their difference, the energies are of the lower of flat and heaped, and a positive binding is a gain.", "known_errors": "This method missed our own marks against measurements. In r²SCAN+rVV10, dimers' binding on metals had a median error of 47% (0.09 eV; always guessing the measured median gives 34%), too strong in 6 of 14, with the right sign in 10 of 11 changes over 0.1 eV. Lone atoms' binding, nearly all on metals, had a median error of 26% (0.53 eV; always guessing the measured median gives 15%), too strong in 21 of 26, with the right sign in 48 of 62 changes over 0.1 eV. Whether the flat cluster of six is the lower gave the observed wetting in 50 of 59 pairs, and wrongly said 'wets' in 9 and 'does not wet' in 0, while guessing that metals alone are wetted gets 50. No nitride, silica or passivated face was among these. A search of twice the effort from another seed, on 25 random pairs of this sort, ended over 0.1 eV lower for 8 of 129 structures and as much higher for 1 (by at most 1.2 eV, or 11% of that one's binding against free atoms). It found 6 forms that the first hadn't, and missed 3. With a denser mesh (and a metal one layer thicker) or a wider sheet, the binding per atom of 12 clusters of four against free atoms moved by at most 0.09 eV (2%). Heaped less flat moved by at most 0.11 eV (10% of its mean size), but for one case whose new search missed the lowest heap, by 2.0 eV.", "doubts": ["Some of these results are doubtful; see the notes after them."], "energies_eV": {"heaped less flat, for the whole cluster (positive if flat is lower)": {"r²SCAN+rVV10": -0.18, "PBEsol": 0.02, "rev-vdW-DF2": -0.22, "HSE06+D3(BJ)": -0.16}, "binding per atom, against lone adatoms": {"r²SCAN+rVV10": 0.74, "PBEsol": 0.26, "rev-vdW-DF2": 0.68, "HSE06+D3(BJ)": 0.77}, "binding of the last atom, against a lone adatom": {"r²SCAN+rVV10": 1.48, "PBEsol": 0.53, "rev-vdW-DF2": 1.35, "HSE06+D3(BJ)": 1.55}, "energy per atom over the bulk metal": {"r²SCAN+rVV10": 1.84, "PBEsol": 1.68, "rev-vdW-DF2": 1.53}, "binding per atom, against free atoms": {"r²SCAN+rVV10": 1.98, "PBEsol": 2.05, "rev-vdW-DF2": 1.84, "HSE06+D3(BJ)": 1.83}}, "agreement_on_the_sign": {"heaped less flat, for the whole cluster (positive if flat is lower)": "too close to tell, as a value is within 0.05 eV of zero", "binding per atom, against lone adatoms": "all 4 methods agree"}, "structures_in_r²SCAN+rVV10": {"surface_cell_ang": [[14.53, 0.0], [7.27, 12.59]], "flat": {"shape": "a line", "raised_atoms": 0, "distances_between_neighbours_ang": [2.56], "each_atom's_nearest_in_the_slab_ang": ["S 2.66, Hf 2.77", "S 2.37"], "heights_over_the_clean_slab's_highest_atom_but_H_ang": [1.89, 1.47], "largest_move_of_a_slab_atom_but_H_ang": 0.58, "bader_charge_e": -0.11, "atoms'_Hirshfeld_moments_muB": [0.0, 0.0], "moment_of_the_cell_muB": 0.0, "highest_filled_and_lowest_empty_level_on_the_mesh_from_the_vacuum_eV": [-6.0, -4.92], "binding_within_the_cluster_lifted_off_and_frozen_eV": 2.43, "binding_of_that_frozen_cluster_to_the_slab_eV": 1.35, "distance_to_its_periodic_image_ang": 12.4, "atoms_from_its_middle_ang": ["Au -1.09 0.63 0.21", "Au 1.09 -0.63 -0.21"], "nearest_slab_atoms_ang": ["S 2.78 -1.61 -1.55", "S -2.89 1.67 -1.46", "Hf -0.88 0.51 -2.55", "S 1.08 1.90 -1.64", "S -1.11 -1.89 -1.64"]}, "heaped": {"shape": "a line", "raised_atoms": 1, "distances_between_neighbours_ang": [2.48], "each_atom's_nearest_in_the_slab_ang": ["S 3.96", "S 2.32"], "heights_over_the_clean_slab's_highest_atom_but_H_ang": [3.52, 1.73], "largest_move_of_a_slab_atom_but_H_ang": 0.3, "bader_charge_e": -0.13, "atoms'_Hirshfeld_moments_muB": [0.0, 0.0], "moment_of_the_cell_muB": 0.0, "highest_filled_and_lowest_empty_level_on_the_mesh_from_the_vacuum_eV": [-6.27, -5.2], "binding_within_the_cluster_lifted_off_and_frozen_eV": 2.47, "binding_of_that_frozen_cluster_to_the_slab_eV": 1.49, "distance_to_its_periodic_image_ang": 13.2, "atoms_from_its_middle_ang": ["Au 0.74 -0.43 0.89", "Au -0.74 0.43 -0.89"], "nearest_slab_atoms_ang": ["S -2.13 1.23 -2.57", "Hf -0.16 0.09 -3.77", "S -0.15 -2.14 -2.57", "S 1.78 1.20 -2.57"]}}, "states_in_HSE06+D3(BJ)": {"flat": {"moment_of_the_cell_muB": 0.0, "highest_filled_and_lowest_empty_level_on_the_mesh_from_the_vacuum_eV": [-6.11, -4.71]}, "heaped": {"moment_of_the_cell_muB": 0.0, "highest_filled_and_lowest_empty_level_on_the_mesh_from_the_vacuum_eV": [-6.46, -5.01]}, "clean slab": {"band_edges_from_the_vacuum_on_a_3x3_mesh_through_Gamma_eV": [-7.02, -4.89]}, "D3's_part_of_heaped_less_flat_which_can_jump_with_coordination_eV": 0.25}, "lone_adatom": {"binding_against_the_free_atom_eV": {"r²SCAN+rVV10": 1.24, "PBEsol": 1.79, "rev-vdW-DF2": 1.16, "HSE06+D3(BJ)": 1.05}, "in_r²SCAN+rVV10": {"each_atom's_nearest_in_the_slab_ang": ["S 2.39, S 2.39, S 2.39"], "heights_over_the_clean_slab's_highest_atom_but_H_ang": [0.76], "largest_move_of_a_slab_atom_but_H_ang": 0.24, "bader_charge_e": 0.11, "atoms'_Hirshfeld_moments_muB": [0.0], "moment_of_the_cell_muB": 0.0, "work_function_eV": 4.86}}, "free_atom's_unpaired_electrons": {"r²SCAN+rVV10": 1.0, "PBEsol": 1.0, "rev-vdW-DF2": 1.0, "HSE06+D3(BJ)": 1.0}, "bulk_metal_cohesive_energy_eV": {"r²SCAN+rVV10": 3.82, "PBEsol": 3.73, "rev-vdW-DF2": 3.37}, "clean_slab_in_r²SCAN+rVV10": {"band_edges_from_the_vacuum_on_a_3x3_mesh_through_Gamma_eV": [-6.71, -5.08]}, "notes_on_the_results": {"doubts": ["With 1 Au a reacted structure lies lower in r²SCAN+rVV10, so the intact ones that the energies use are only metastable.", "The program questioned the state or energy of the lone adatom in HSE06+D3(BJ) (excitonic_instability)."]}, "run_times": ["relaxations with a learned potential, and not DFT, 6 runs (49 to 50 atoms): 1 to 14 s each on one shared H100.", "search for a cluster's structures on the learned potential PET-MAD-S v1.6.0, 2 runs (49 to 50 atoms): 77 to 168 s each on 8 vCPUs (AMD EPYC, Intel Xeon).", "search for a cluster's structures on the learned potential PET-OMat-S v1.0.0, 2 runs (49 to 50 atoms): 61 to 164 s each on 8 vCPUs (AMD EPYC, Intel Xeon).", "r²SCAN+rVV10 points of a first look at a cluster, in the DFT code, 7 runs (49 to 50 atoms): 129 to 187 s each on 8 vCPUs (AMD EPYC 9755, Intel Xeon).", "r²SCAN+rVV10 points of a first look at a cluster (first steps chosen on PET-MAD-S v1.6.0, corrected to them), in the DFT code, 9 runs (49 to 50 atoms): 133 to 657 s each on 8 vCPUs (AMD EPYC 9755, Intel Xeon).", "r²SCAN+rVV10 points of a first look at a cluster (first steps chosen on PET-OMat-S v1.0.0, corrected to them), in the DFT code, 8 runs (49 to 50 atoms): 151 to 437 s each on 8 vCPUs (AMD EPYC 9755).", "r²SCAN+rVV10 points that relax a cluster, in the DFT code, 4 runs (49 to 50 atoms): 45 to 173 s each on 8 vCPUs (AMD EPYC 9755, Intel Xeon).", "r²SCAN+rVV10 points that relax a cluster (first steps chosen on PET-OMat-S v1.0.0, corrected to them), in the DFT code (50 atoms): 38 s on 8 vCPUs (AMD EPYC 9755).", "r²SCAN+rVV10 points that relax a cluster, with the search for lower states, in the DFT code, 2 runs (50 atoms): 289 to 320 s each on 16 vCPUs (AMD EPYC, Intel Xeon).", "r²SCAN+rVV10 points that relax a cluster, with the search for lower states (first steps chosen on PET-OMat-S v1.0.0, corrected to them), in the DFT code, 3 runs (49 to 50 atoms): 300 to 491 s each on 16 vCPUs (Intel Xeon, Intel Xeon 6975P-C).", "PBEsol points that relax a cluster, with the search for lower states (first steps chosen on PET-OMat-S v1.0.0, corrected to them), in the DFT code, 3 runs (49 to 50 atoms): 120 to 302 s each on 16 vCPUs (AMD EPYC, AMD EPYC 9755, Intel Xeon 6975P-C).", "rev-vdW-DF2 points that relax a cluster, with the search for lower states (first steps chosen on PET-OMat-S v1.0.0, corrected to them), in the DFT code, 3 runs (49 to 50 atoms): 124 to 203 s each on 16 vCPUs (AMD EPYC, Intel Xeon).", "HSE06+D3(BJ) single point of a cluster on its slab, with the search for lower states, in the DFT code, 3 runs (49 to 50 atoms): 1,241 to 2,661 s each on 32 vCPUs (AMD EPYC, AMD EPYC 9755, Intel Xeon).", "r²SCAN+rVV10 single points of a cluster lifted off its slab, with the search for lower states, in the DFT code, 2 runs (2 atoms): 53 to 59 s each on 8 vCPUs (AMD EPYC 9755, Intel Xeon).", "r²SCAN+rVV10 scan of a sheet's lattice constant in the DFT code (3 atoms): 15 s on 8 vCPUs (AMD EPYC).", "r²SCAN+rVV10 relaxation of a clean slab (48 atoms): 117 s on 16 vCPUs (AMD EPYC).", "test of whether clusters break a slab's bonds, on the learned potential PET-MAD-S v1.6.0 (52 atoms): 103 s on 4 vCPUs (AMD EPYC).", "test of whether clusters break a slab's bonds, on the learned potential PET-OMat-S v1.0.0 (52 atoms): 94 s on 4 vCPUs (AMD EPYC).", "drawing of a cluster's random starts, 14 runs (49 to 54 atoms): 3 to 4 s each on 4 vCPUs (AMD EPYC, Intel Xeon).", "r²SCAN+rVV10 points that relax a cluster, with the search for lower states (first steps chosen on PET-MAD-S v1.6.0, corrected to them), in the DFT code, 2 runs (49 atoms): 762 to 915 s each on 16 vCPUs (AMD EPYC 9755, Intel Xeon).", "PBEsol scan of a sheet's lattice constant in the DFT code (3 atoms): 12 s on 8 vCPUs (AMD EPYC).", "PBEsol relaxation of a clean slab, 2 runs (48 atoms): 10 to 64 s each on 16 vCPUs (AMD EPYC).", "rev-vdW-DF2 scan of a sheet's lattice constant in the DFT code (3 atoms): 22 s on 8 vCPUs (AMD EPYC).", "rev-vdW-DF2 relaxation of a clean slab, 2 runs (48 atoms): 16 to 144 s each on 16 vCPUs (AMD EPYC).", "r²SCAN+rVV10 single point of a clean slab, with the search for lower states, in the DFT code (48 atoms): 104 s on 16 vCPUs (AMD EPYC).", "r²SCAN+rVV10 states of a free atom in the DFT code (1 atoms): 21 s on 8 vCPUs (AMD EPYC).", "r²SCAN+rVV10 relaxation of a bulk metal in the DFT code (1 atoms): 8 s on 8 vCPUs (AMD EPYC).", "r²SCAN+rVV10 single point of a clean slab, for its band edges, in the DFT code (48 atoms): 10 s on one H200.", "PBEsol single point of a clean slab, with the search for lower states, in the DFT code (48 atoms): 49 s on 16 vCPUs (AMD EPYC).", "PBEsol states of a free atom in the DFT code (1 atoms): 10 s on 8 vCPUs (AMD EPYC).", "PBEsol relaxation of a bulk metal in the DFT code (1 atoms): 7 s on 8 vCPUs (AMD EPYC).", "rev-vdW-DF2 single point of a clean slab, with the search for lower states, in the DFT code (48 atoms): 61 s on 16 vCPUs (AMD EPYC).", "rev-vdW-DF2 states of a free atom in the DFT code (1 atoms): 17 s on 8 vCPUs (AMD EPYC).", "rev-vdW-DF2 relaxation of a bulk metal in the DFT code (1 atoms): 7 s on 8 vCPUs (AMD EPYC).", "HSE06+D3(BJ) single point of a clean slab, with the search for lower states, in the DFT code (48 atoms): 37 s on one H200.", "HSE06+D3(BJ) states of a free atom in the DFT code (1 atoms): 19 s on 8 vCPUs (AMD EPYC).", "HSE06+D3(BJ) single point of a clean slab, for its band edges, in the DFT code (48 atoms): 12 s on one H200."]}